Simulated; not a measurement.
{"formula": "FrTiTe2", "space_group": "C2/c", "property": "magnetic ground state among collinear orders", "method": {"name": "r²SCAN+rVV10", "program": "dft", "known_error": "On insulators without a U in our tests, it told rightly whether a magnet has a net moment or is an antiferromagnet in 124 of 135, missed measured ordered moments by 0.4 μB on average, and gave an order to 9 of 22 that really have none."}, "notes": ["The moments are spins alone, and a site's is that within a sphere whose radius is about 0.4 of its atom's shortest bond.", "The values with spin–orbit coupling rest on a further run, with no atom moved and the spins started along c. All the others leave it out.", "Nearly all the compounds of Fr from which the hull is built are copies of like elements' compounds, so a missing competing phase is likelier than usual.", "Without a U, the gap in r²SCAN+rVV10 of a compound with moments on an open d shell can be several times too narrow."], "caution": "Some of these results are doubtful; see the notes after them.", "structure": {"cell": {"a": 8.22, "b": 13.695, "c": 6.486, "beta": 113.11}, "sites": [["Fr", "4e", 0, 0.145, 0.25], ["Ti", "4e", 0, 0.5018, 0.25], ["Te", "8f", 0.199, 0.3908, 0.1023]], "relaxed_in": "r²SCAN+rVV10", "starting_structure": "a guess, made by putting other elements into another crystal's structure, with its cell estimated from like compounds, by learned potentials and a fit to DFT's volumes"}, "values": {"magnetic_order": "ferromagnetic", "kind_of_order_is_decided_in_this_method": false, "net_moment_μB_per_formula_unit": 1.0, "magnetisation_T": 0.069, "site_moments_μB": {"Ti": 0.89, "Te": -0.05}, "with_spin_orbit": {"sizes_of_spin_moments_μB": {"Ti": 0.89}, "net_spin_moment_μB_per_formula_unit": 1.0}, "without_it_on_the_same_k_points": {"sizes_of_spin_moments_μB": {"Ti": 0.89}, "net_spin_moment_μB_per_formula_unit": 1.0}, "list_of_orders": [{"order": "spins opposed in none of the Ti–Ti pairs at 3.24 Å, all at 7.56 Å and half at 7.95 Å", "energy_meV_per_magnetic_atom": -0.3}, {"order": "parallel spins", "energy_meV_per_magnetic_atom": 0}, {"order": "spins opposed in none of the Ti–Ti pairs at 3.24 Å, none at 7.56 Å and all at 7.95 Å", "energy_meV_per_magnetic_atom": 0.4}, {"order": "spins opposed in half of the Ti–Ti pairs at 3.24 Å, all at 7.56 Å and 1/4 at 7.95 Å (0.6 μB on Ti)", "energy_meV_per_magnetic_atom": 186}, {"order": "spins opposed in all of the Ti–Ti pairs at 3.24 Å, all at 7.56 Å and all at 7.95 Å (0.4 μB on Ti)", "energy_meV_per_magnetic_atom": 252}]}, "ground_state": {"method": "r²SCAN+rVV10", "program": "dft", "energy_above_hull_meV_per_atom": 0}, "notes_on_the_results": {"notes": ["By their coarse meshes of k-points, the list's energies can be several meV off.", "The magnetic order is undecided, since the lowest states are too close to rank with confidence. One of them has opposed spins and no net moment, and the values are for another.", "No state is clearly lower than this one, of those found from 11 collinear starts. The list's distances and energies, per Ti, are from rougher runs with fewer k-points, on the structure relaxed from parallel spins. With the full k-points, and relaxed only where that promised a gain, the best other state lies 0.3 meV per Ti lower. That is so slight that parallel spins are shown by convention. The list leaves out further states, from +186 up. In the list, the state at +186 is a metal."]}}